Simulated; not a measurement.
{"formula": "Rb3VTe2S2", "space_group": "Fmm2", "property": "band gap", "method": {"name": "HSE06, without phonons or spin–orbit coupling, but for the values that name the coupling", "program": "dft", "known_error": "We have no test on such crystals, and in our tests on other compounds of early transition metals HSE06 was usually wider than the measured gap, mostly an edge of absorption, by 0.4 to 1.0 eV."}, "notes": ["The change that spin–orbit coupling makes to the gap is from HSE06 made self-consistent with it.", "Coordinates of k are in the reciprocal axes of the conventional cell."], "structure": {"cell": {"a": 11.001, "b": 12.25, "c": 8.616}, "sites": [["Rb", "4a", 0, 0, 0], ["Rb", "8b", 0.25, 0.25, 0.1107], ["V", "4a", 0, 0, 0.5303], ["Te", "8c", 0, 0.1708, 0.3624], ["S", "8d", 0.1578, 0, 0.6712]], "relaxed_in": "r²SCAN+rVV10", "starting_structure": "a guess, made by putting other elements into a known structure and scaling its cell"}, "values": {"band_gap_eV": 1.75, "gap_type": "direct", "valence_top_at": "zone-boundary point k = (0, 0, 1)", "conduction_bottom_at": "zone-boundary point k = (0, 0, 1)", "least_direct_gap_eV": 1.75, "band_gap_with_spin_orbit_eV": 1.68, "least_direct_gap_with_spin_orbit_eV": 1.68}, "ground_state": {"method": "r²SCAN+rVV10", "program": "dft", "energy_above_hull_meV_per_atom": 84, "band_gap_eV": 1.15, "band_gap_with_spin_orbit_eV": 1.09, "magnetic_order": "none"}, "run_times": {"this_property": ["HSE06 single point, 2 runs (8 atoms): 11 s (4×4×4 k-mesh) and 13 s (16 k-points) on 16 vCPUs.", "HSE06+SOC single point (8 atoms, 16 k-points): 67 s on 16 vCPUs (Intel Xeon).", "Together these used 24 vCPU-minutes."]}}